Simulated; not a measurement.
{"formula": "SrAl2Cm2O7", "space_group": "I4/mmm", "property": "magnetic ordering temperature, exchange couplings and magnons", "method": {"name": "r²SCAN fit to collinear orders' energies, with a classical Monte Carlo", "program": "The DFT code and UppASD 6.0.2", "known_error": "Our tests had too few crystals with such spins to give its error."}, "notes": ["The couplings are from the energies of collinear orders, with the relaxed crystal held. 11 runs were made, in cells of up to 24 atoms. The k-meshes have 36 to 72 points.", "The Curie–Weiss temperature is much rougher than an ordering temperature, and can have the wrong sign where couplings compete.", "With the same couplings, quantum spins S would have mean-field and Curie–Weiss temperatures (S + 1)/S times as large as these classical ones.", "The remaining notes are on the crystal's structure and ground state.", "Nearly all the compounds of Cm from which the hull is built are copies of like elements' compounds, so a missing competing phase is likelier than usual.", "The gap in r²SCAN is typically 20 to 30% too narrow, by our tests.", "With spin–orbit coupling a gap in r²SCAN is usually too narrow, so it needn't be nearer the real one than the gap without.", "r²SCAN can choose the wrong magnetic order, or give one to a crystal that really has none."], "caution": "Some of these results are doubtful; see the notes after them.", "values": {"neel_temperature_K": null}, "structure": {"cell": {"a": 3.726, "c": 20.005}, "sites": [["Sr", "2a", 0, 0, 0], ["Al", "4e", 0, 0, 0.4071], ["Cm", "4e", 0, 0, 0.1812], ["O", "2b", 0, 0, 0.5], ["O", "4e", 0, 0, 0.2985], ["O", "8g", 0, 0.5, 0.1021]], "relaxed_in": "r²SCAN", "starting_structure": "a guess, made by putting other elements into another crystal's structure, with its cell estimated from like compounds, by learned potentials and a fit to DFT's volumes"}, "ground_state": {"method": "r²SCAN", "program": "dft", "energy_above_hull_meV_per_atom": 0, "magnetic_order": "antiferromagnetic"}, "notes_on_the_results": {"notes": ["Because of the f moments of Cm, none of the figures below is given as a value.", "They are fitted to E = −Σ J e·e over pairs of unit vectors, so a positive J favours parallel spins. There are 4 couplings, out to 7.2 Å, which take in those of longer bonds. Of the couplings, 1 is too small to tell from none, and taken as none. The fit has no separate term for one bond within that reach, at 6.50 Å, so its coupling is either missing or taken in by others. The model lacks a coupling between spins two steps apart along a row of neighbours, at 7.5 Å, which no order in a merely doubled cell can show. The fit misses the energies by 0.02 meV per spin, where those energies span 19 meV per spin. The spins are Cm 7.0 μB, by the orders' net moments. Spin–orbit coupling is left out, and the functional describes the f moments of Cm badly, so what follows may be far from the truth.", "The chief couplings in meV, each with the first atom's number of such neighbours and how their spins lie: Cm–Cm −2.90 (4 at 3.73 Å, opposed), −3.89 (4 at 3.81 Å, half opposed), +0.05 (4 at 5.27 Å, parallel).", "All of one atom's couplings add up to: Cm +11.8 meV. In such a sum each counts as positive where it favours this order. In the model, parallel spins lie 19 meV per spin above this order, with the structure held.", "In the model this order is stable against every small turn, so no spiral, canting or other order lies lower. But the coupling that the model lacks, two steps along a row, can turn such an order into a spiral, and usually lowers the ordering temperature. So a spiral isn't ruled out for the crystal.", "In a classical Monte Carlo (UppASD) it orders at 17 K, against 46 K in mean field. In one direction its order has next to no stiffness, since its layers or chains are hardly coupled or since couplings cancel, and a lone layer or chain of such spins never quite orders. So the Monte Carlo's figure is only an estimate: the temperature at which the order spreads across the finite sample that was simulated, or across one of its layers. Whether and where the real crystal orders would depend on its anisotropy and on quantum fluctuations, which are left out. Couplings that oppose this order cancel 40% of those that favour it. The Monte Carlo's figure is sensitive to errors in that share. The Curie–Weiss temperature is −104 K for these classical spins.", "Magnons, by UppASD's linear spin-wave theory without anisotropy: their band is 5.6 meV wide, and the lowest branch's long waves travel at up to 0.99 km/s. Another branch, with little or no gap, reaches 2.2 km/s, by the same theory in our own scripts. The second is taken as the magnons' speed."]}, "run_times": {"this_property": ["r²SCAN single point, 11 runs (spin-polarised): from 20 s (12 atoms, 72 k-points) to 60 s (24 atoms, 36 k-points) on 4 vCPUs (Intel Xeon), summing to 6.5 min.", "UppASD, classical Heisenberg Monte Carlo temperature scan with the model's ground state and spin waves (4 spins and 24 couplings per cell, supercells of some thousands of spins): 19 s on 16 vCPUs (Intel Xeon).", "Together these used 31 vCPU-minutes."]}}